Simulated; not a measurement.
{"formula": "YPdIn3", "space_group": "Pnma", "property": "plasma frequency and Fermi velocity", "method": {"name": "r²SCAN", "program": "The DFT code and BoltzTraP2 26.3.1", "known_error": "In our tests on 28 metals, its plasma frequencies missed the measured ones by 13% in the median and were mostly too high, most of all in the magnets Fe and FeSn, at 1.7 and 2.6 times the measured."}, "notes": ["BoltzTraP2 interpolated the bands from 224 irreducible k-points. The sums over the Fermi surface are at 300 K, without spin–orbit coupling. The plasma frequency is Drude's, unscreened. All electrons are taken to have one mean free path λ, which isn't calculated. Correlations that make electrons heavier are left out."], "values": {"plasma_frequency_eV": 3.65, "rms_fermi_velocity_1e5_m_per_s": 5.41, "resistivity_times_mean_free_path_1e-16_ohm_m2": 20.8, "lowest_plasma_frequency_eV": 2.34, "highest_plasma_frequency_eV": 4.98, "resistivity_times_mean_free_path_along_best_axis_1e-16_ohm_m2": 11.6, "resistivity_times_mean_free_path_along_worst_axis_1e-16_ohm_m2": 45.7}, "structure": {"cell": {"a": 8.968, "b": 4.411, "c": 11.585}, "sites": [["Y", "4c", 0.1961, 0.25, 0.0082], ["Pd", "4c", 0.1105, 0.25, 0.3573], ["In", "4c", 0.0616, 0.25, 0.589], ["In", "4c", 0.3531, 0.25, 0.7113], ["In", "4c", 0.4033, 0.25, 0.3135]], "relaxed_in": "r²SCAN", "starting_structure": "a guess, made by putting other elements into a known structure and scaling its cell"}, "ground_state": {"method": "r²SCAN", "program": "dft", "energy_above_hull_meV_per_atom": 52, "magnetic_order": "none"}, "notes_on_the_results": {"notes": ["The plasma frequency is 4.98 eV along b, 3.10 along a and 2.34 along c, with a root mean square of 3.65. On their own k-mesh, these sums have 0.40 states per eV and atom at the Fermi level.", "The resistivity times λ is 11.6 × 10⁻¹⁶ Ω m² along b, 28.0 along a and 45.7 along c, with a harmonic mean of 20.8."]}, "run_times": {"this_property": ["r²SCAN single point with band energies, 5 runs (20 atoms, 120 k-points): from 29 s (bands at 224 k-points) to 82 s (bands at 320 k-points) on 16 vCPUs (Intel Xeon), summing to 4.5 min.", "BoltzTraP2, band interpolation and Boltzmann transport, 3 runs (20 atoms): from 3 s (12 bands, 90 irreducible k-points) to 4 s (12 bands, 224 irreducible k-points) on 4 vCPUs (AMD EPYC), summing to 11 s.", "Together these used 74 vCPU-minutes."]}}